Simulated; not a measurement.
{"formula": "Ac6MgGe2S14", "space_group": "P3", "property": "Bader charges", "method": {"name": "r²SCAN+rVV10, with Bader's analysis of the density", "program": "our DFT code", "known_error": "In our tests on over 100 crystals, our DFT code's and VASP's mean charges of an element differed by 0.01 e in the median, and by about 0.3 e at most, in perchlorates, where our DFT code's match a calculation with all the electrons."}, "notes": ["Sites are numbered by element in the order of the structure's list, and are given only where an element's atoms differ by 0.05 e or more.", "A Bader charge is not an oxidation state: in a salt it's usually smaller, and in an alloy it also counts how the atoms share the space.", "Our own script averages the atoms' charges, and gives any maximum of the density on a bond between two like atoms of a non-metal or metalloid to those atoms.", "The values leave out spin–orbit coupling.", "The remaining notes are on the crystal's structure and ground state.", "The gap in r²SCAN+rVV10 is typically 20 to 30% too narrow, by our tests."], "values": {"mean_charges_e": {"Mg": 1.69, "Ac": 2.1, "Ge": 1.45, "S": -1.23}, "charges_of_unlike_sites_e": {"S1": -1.08, "S2": -1.1, "S3": -1.42, "S4": -1.09, "S5": -1.42, "S6": -1.08}, "mean_basin_volumes_Å3": {"Mg": 5.9, "Ac": 24.0, "Ge": 12.2, "S": 29.3}}, "structure": {"cell": {"a": 10.7, "c": 5.893}, "sites": [["Mg", "1a", 0, 0, 0.0085], ["Ac", "3d", 0.1222, 0.3573, 0.2552], ["Ac", "3d", 0.3573, 0.2335, 0.7445], ["Ge", "1b", "1/3", "2/3", 0.6745], ["Ge", "1c", "2/3", "1/3", 0.163], ["S", "1b", "1/3", "2/3", 0.0441], ["S", "1c", "2/3", "1/3", 0.5336], ["S", "3d", 0.0833, 0.2414, 0.7722], ["S", "3d", 0.1143, 0.5912, 0.5313], ["S", "3d", 0.241, 0.1601, 0.246], ["S", "3d", 0.5239, 0.1135, 0.023]], "relaxed_in": "r²SCAN+rVV10", "starting_structure": "a guess, made by putting other elements into another crystal's structure, and relaxing or resizing it with learned potentials"}, "ground_state": {"method": "r²SCAN+rVV10", "program": "our DFT code", "energy_above_hull_meV_per_atom": 0, "magnetic_order": "none"}, "run_times": {"this_property": ["Our DFT code, r²SCAN+rVV10 single point with Bader charges (23 atoms, 60 k-points): 49 s on 16 vCPUs (Intel Xeon)."]}}